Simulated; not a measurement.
{"property": "how strain changes a point defect's energies", "host": "zircon-type HfSiO4", "formula": "HfSiO4", "defect": "Ti on a site of Hf paired with a vacancy of Si", "symbol": "Ti_Hf–v_Si", "method": "Plane-wave PAW DFT, in a supercell of 180 sites with one k-point away from Γ, Gaussian smearing of 0.01 eV and no symmetry, at 0 K and without vibrations, dispersion or spin–orbit coupling. Each charge starts from its own lowest site, structure and spin, which a search of many sites, rebonded shapes and random moves had found in r²SCAN and HSE06, without strain and with an older build. HSE06 relaxed the atoms to 0.005 eV/Å without strain, and to 0.01 at each strain of the series. DD-r²SCAN and r²SCAN each moved the atoms again, without strain. Each method has its own lattice and elastic constants, and its cutoff's middle is 510 eV in HSE06, 570 eV in DD-r²SCAN and 570 eV in r²SCAN. DD-r²SCAN is a dielectric-dependent global hybrid on r²SCAN, whose 26.9% of exact exchange is the inverse of r²SCAN's optical permittivity. Each relaxed cell was searched for lower electronic states, with an open shell's net spin held. A strained one starts from the unstrained structure and magnetic order, so another form may come lower under strain. Dipoles come from the stress less the perfect supercell's, averaged over the defect's own symmetry. Charged formation energies have Kumagai and Oba's correction, with r²SCAN's static permittivity and its slope in the strain. Their dipoles take the band edge's own slope, in place of the program's estimated offset.", "known_error": "Against measurements, and as a share of their mean size, HSE06 missed the volumes of 12 dopants in Si, Ge, GaAs and diamond by 20% on average, the pressure shifts of 16 levels in Si, Ge, GaAs and InP by 19%, and the traceless dipoles of 6 defects in Si and diamond by 26%, with every clear sign right. Most of those levels' shifts are largely the band's own. No other host was checked, and so no oxide or nitride.", "definitions": "Strain and stress are positive in tension. The conventional cell's a lies along x and its b in the plane of x and y, and tensors are listed as xx, yy, zz, yz, xz and xy. The elastic dipole is minus the formation energy's slope in the strain, with the atoms' chemical potentials fixed. The relaxation volume is that energy's slope in the pressure, where 1 Å³ is 6.24 meV/GPa. It's the crystal's change of volume at a fixed number of sites. An atom's listed neighbours are only its nearest, and may leave out bonds that are over about a tenth longer. So these volumes and the series leave out the new site that a vacancy's atom may take elsewhere, which its formation volume and enthalpy would include. A charged defect's values depend on where its electrons go, and have the Fermi level tied to the valence band's top unless they name the conduction band. Where a strain splits either edge, dipoles and slopes take its mean, while the series takes the highest valence state and the lowest conduction one. Under biaxial strain the crystal is a film on the named plane with a free face, and under uniaxial stress a bar along the named direction with free sides, both by linear elasticity. Slopes are for the printed orientation under each equivalent plane or direction. The series takes at each sign the one that lowers the energy most, as if the defect could turn. Each charge is oriented and turned by itself, so the difference of two charges' printed slopes needn't be a level's. The values hold only for the printed form and its copies under the host's symmetry. Any form on an unlike site or along an unlike bond wasn't strained, though it can lie close in energy and have slopes of the other sign.", "notes": ["By the search it can also take the charge -5, -4 and +1, at which it wasn't strained.", "All the methods share a supercell and k-point that needn't have the host's symmetry. Where an unpaired electron has nearly equal orbitals to choose from, that can pick one or turn the dipole."], "host_crystal": {"space_group": "I4_1/amd", "a_b_c_Å": {"HSE06": [6.591, 6.591, 5.958], "DD-r²SCAN": [6.552, 6.552, 5.937], "r²SCAN": [6.581, 6.581, 5.971]}, "volume_per_atom_Å3": {"HSE06": 10.78, "DD-r²SCAN": 10.62, "r²SCAN": 10.78}, "bulk_modulus_GPa": {"HSE06": 231, "DD-r²SCAN": 248, "r²SCAN": 235}, "elastic_constants_in_HSE06_GPa": {"C11": 438, "C12": 66, "C13": 155, "C33": 507, "C44": 116, "C66": 53}, "band_gap_eV": {"HSE06": 7.24, "DD-r²SCAN": 8.67, "r²SCAN": 5.99}, "gap_under_pressure_meV_per_GPa": {"HSE06": 24.6, "DD-r²SCAN": 24.3, "r²SCAN": 24.8}, "dipole_to_add_per_unit_charge_for_the_conduction_band_in_HSE06_eV": [5.8, 5.8, 5.3, 0.0, 0.0, 0.0]}, "states": [{"charge": -1, "net_spin_μB": 1, "structure_in_HSE06": {"point_group_within_0.04_Å": "mm2", "in_words": "One Ti has 2 O at 1.74 Å, 2 O at 2.05 Å and 2 O at 2.37 Å, and lies 0.72 Å from a site of Hf, which in the perfect crystal has 8 neighbours at a mean 2.19 Å. A site of Si, which in the perfect crystal has 4 neighbours at a mean 1.62 Å, is empty, with 2 O at 1.26 Å and 2 O at 1.69 Å from its middle. The host's other largest moves are O by 0.57 Å and O by 0.56 Å. The largest moments, in μB, are 0.48 on O and 0.48 on O.", "nearest_atoms_Å": ["Ti 0.00 0.00 1.13", "O 0.00 0.65 -2.22", "O 0.00 -0.65 -2.22", "O 1.29 -0.01 -0.04", "O -1.29 0.01 -0.04", "O 0.00 2.03 1.41", "O 0.00 -2.03 1.41", "O -2.09 -0.01 2.27", "O 2.09 0.01 2.27"]}, "Bader_charges_and_volumes_in_HSE06": "Ti +2.40 e and 7.6 Å³; the perfect host's Hf +2.85 e and 9.4 Å³; the perfect host's O -1.54 e and 13.1 Å³; the perfect host's Si +3.30 e and 2.8 Å³", "elastic_dipole_eV": {"HSE06": [0.2, 5.6, 8.9, 0.0, 0.0, 0.0], "DD-r²SCAN": [-1.8, 4.0, 7.8, 0.0, 0.0, 0.0], "r²SCAN": [-0.9, 4.4, 7.4, 0.0, 0.0, 0.0]}, "relaxation_volume_Å3": {"HSE06": 2.9, "DD-r²SCAN": 1.7, "r²SCAN": 2.1}, "relaxation_volume_with_the_Fermi_level_at_the_conduction_band_Å3": {"HSE06": -1.0, "DD-r²SCAN": -2.2, "r²SCAN": -1.9}, "slopes_of_the_formation_energy": {"meV_per_%_of_biaxial_strain": {"(0 0 1)": {"HSE06": -3, "DD-r²SCAN": 26, "r²SCAN": 12}}, "meV_per_%_of_strain_under_uniaxial_stress": {"[1 0 0]": {"HSE06": 27, "DD-r²SCAN": 43, "r²SCAN": 34}, "[0 1 0]": {"HSE06": -30, "DD-r²SCAN": -18, "r²SCAN": -22}}}}, {"charge": -3, "net_spin_μB": 1, "structure_in_HSE06": {"point_group_within_0.04_Å": "m", "in_words": "One Ti has 2 O at 1.74 Å, 2 O at 2.05 Å and 2 O at 2.40 Å, and lies 0.79 Å from a site of Hf, which in the perfect crystal has 8 neighbours at a mean 2.19 Å. A site of Si, which in the perfect crystal has 4 neighbours at a mean 1.62 Å, is empty, with 4 O at 1.65 to 1.84 Å from its middle. The largest moments, in μB, are 0.81 on O.", "nearest_atoms_Å": ["Ti 0.00 0.01 1.09", "O 1.29 0.04 -0.07", "O -1.29 0.04 -0.07", "O 0.00 -1.29 -2.34", "O 0.01 1.31 -2.38", "O 0.00 2.03 1.44", "O 0.00 -2.02 1.43", "O -2.08 -0.01 2.29", "O 2.08 0.00 2.28"]}, "Bader_charges_and_volumes_in_HSE06": "Ti +2.38 e and 7.6 Å³", "elastic_dipole_eV": {"HSE06": [8.3, 8.8, 18.1, 3.3, 0.0, 0.0], "DD-r²SCAN": [6.6, 8.1, 16.9, 3.5, 0.0, 0.0], "r²SCAN": [7.1, 7.7, 16.2, 3.3, 0.0, 0.0]}, "relaxation_volume_Å3": {"HSE06": 7.4, "DD-r²SCAN": 6.2, "r²SCAN": 6.4}, "relaxation_volume_with_the_Fermi_level_at_the_conduction_band_Å3": {"HSE06": -4.5, "DD-r²SCAN": -5.5, "r²SCAN": -5.5}, "slopes_of_the_formation_energy": {"meV_per_%_of_biaxial_strain": {"(0 0 1)": {"HSE06": -61, "DD-r²SCAN": -45, "r²SCAN": -47}}, "meV_per_%_of_strain_under_uniaxial_stress": {"[1 0 0]": {"HSE06": -26, "DD-r²SCAN": -13, "r²SCAN": -19}, "[0 1 0]": {"HSE06": -32, "DD-r²SCAN": -29, "r²SCAN": -26}}}}], "levels": [{"transition": "(-1/-3)", "above_the_valence_band_eV": {"HSE06": 2.91, "DD-r²SCAN": 3.52, "r²SCAN": 1.93}, "growth_of_its_distance_from_the_valence_band_meV_per_GPa": {"HSE06": 14, "DD-r²SCAN": 14, "r²SCAN": 14}, "growth_of_its_distance_from_the_conduction_band_meV_per_GPa": {"HSE06": 11, "DD-r²SCAN": 10, "r²SCAN": 11}}], "agreement_of_the_methods": "Each of the defect's volumes and slopes has 3 methods. Of the 12 that aren't close to zero, they differ on the sign of 1 (the biaxial slope for the charge -1 on (0 0 1)), and their range is a median 32% of the largest size. They agree on the order of the charges' volumes.", "series_in_HSE06": {"hydrostatic_pressure": {"volume_change_%": [-1.5, 0.0, 1.5], "pressure_GPa": [3.61, 0.0, -3.33], "band_gap_eV": [7.323, 7.238, 7.152], "charge_-1": {"change_in_formation_energy_meV": [39, 0, -85], "mean_distance_from_Ti_to_its_2_nearest_O_Å": [1.745, 1.743, 1.74], "mean_distance_from_an_empty_site_of_Si_to_its_neighbours_Å": [1.458, 1.474, 1.491]}, "charge_-3": {"change_in_formation_energy_meV": [132, 0, -180], "mean_distance_from_Ti_to_its_2_nearest_O_Å": [1.741, 1.739, 1.737], "mean_distance_from_an_empty_site_of_Si_to_its_neighbours_Å": [1.706, 1.733, 1.76]}, "(-1/-3)_above_the_valence_band_eV": [2.955, 2.909, 2.861]}, "biaxial_strain_on_(0 0 1)": {"strain_%": [-2.0, -1.0, 0.0, 1.0, 2.0], "stress_GPa": [-9.11, -4.33, 0.0, 3.88, 7.31], "volume_change_per_unit_strain": 1.39, "band_gap_eV": [7.374, 7.32, 7.238, 7.15, 7.062], "rise_of_the_valence_top_beyond_its_mean_slope_meV": [-2, 1, 0, 5, 11], "charge_-1": {"change_in_formation_energy_meV": [-142, -34, 0, -39, -134], "mean_distance_from_Ti_to_its_2_nearest_O_Å": [1.752, 1.747, 1.743, 1.739, 1.736], "mean_distance_from_an_empty_site_of_Si_to_its_neighbours_Å": [1.464, 1.47, 1.474, 1.478, 1.482]}, "charge_-3": {"change_in_formation_energy_meV": [12, 29, 0, -101, -252], "mean_distance_from_Ti_to_its_2_nearest_O_Å": [1.747, 1.743, 1.739, 1.735, 1.732], "mean_distance_from_an_empty_site_of_Si_to_its_neighbours_Å": [1.695, 1.715, 1.733, 1.75, 1.766]}, "(-1/-3)_above_the_valence_band_eV": [2.986, 2.941, 2.909, 2.878, 2.85]}, "uniaxial_stress_along_[1 0 0]_unless_another_is_named": {"strain_%": [-1.0, 0.0, 1.0], "stress_GPa": [-4.05, 0.0, 3.74], "volume_change_per_unit_strain": 0.66, "band_gap_eV": [7.277, 7.238, 7.197], "charge_-1": {"direction": ["[1 0 0]", null, "[0 1 0]"], "change_in_formation_energy_meV": [-44, 0, -45], "mean_distance_from_Ti_to_its_2_nearest_O_Å": [1.745, 1.743, 1.741], "mean_distance_from_an_empty_site_of_Si_to_its_neighbours_Å": [1.468, 1.474, 1.472]}, "charge_-3": {"direction": ["[1 0 0]", null, "[0 1 0]"], "change_in_formation_energy_meV": [9, 0, -49], "mean_distance_from_Ti_to_its_2_nearest_O_Å": [1.741, 1.739, 1.737], "mean_distance_from_an_empty_site_of_Si_to_its_neighbours_Å": [1.727, 1.733, 1.743]}, "(-1/-3)_above_the_valence_band_eV": [2.935, 2.909, 2.907]}}, "run_times": ["HSE06 relaxation and search for lower states of the perfect supercell, in the DFT code (180 atoms): 38 s on one H200.", "HSE06 relaxation and search for lower states, in the DFT code, 2 runs (179 atoms): 47 to 57 s each on one H100.", "HSE06 relaxations and searches for lower states under strain of the perfect supercell, in the DFT code, 4 runs (180 atoms): 69 to 143 s each on one H200.", "HSE06 relaxations and searches for lower states under strain, in the DFT code, 2 runs (179 atoms): 250 to 309 s each on one H100.", "DD-r²SCAN relaxation and search for lower states of the perfect supercell, in the DFT code (180 atoms): 55 s on one H200.", "DD-r²SCAN relaxation and search for lower states, in the DFT code, 2 runs (179 atoms): 69 to 71 s each on one H100.", "r²SCAN relaxation and search for lower states of the perfect supercell, in the DFT code (180 atoms): 201 s on 16 vCPUs (AMD EPYC).", "r²SCAN relaxation and search for lower states, in the DFT code, 2 runs (179 atoms): 286 to 464 s each on 16 vCPUs (AMD EPYC 9755, Intel Xeon 6975P-C)."]}